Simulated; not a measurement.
{"property": "local vibrational modes of a defect", "host": "Hf₀.₅Zr₀.₅O₂ in hafnia's polar orthorhombic form, with Hf and Zr in alternate (001) planes", "formula": "HfZrO4", "defect": "C on a site of O paired with an interstitial H", "symbol": "C_O–H_i", "charge": "+1", "space_group_of_the_host": "Pc", "series": ["Local modes of an interstitial H paired with another defect, in Hf₀.₅Zr₀.₅O₂ in hafnia's polar orthorhombic form, with Hf and Zr in alternate (001) planes", "Local modes of C_O–H_i in Hf₀.₅Zr₀.₅O₂ in hafnia's polar orthorhombic form, with Hf and Zr in alternate (001) planes, by charge", "Local modes of C_O–H_i(+1) across hosts"], "method": "Every value is calculated by DFT, and not measured, in the plane-wave PAW program VASP 6.6.1, and is in the meta-GGA r²SCAN unless it's under another method's name. The cell has 96 sites, on the lattice of r²SCAN in our DFT code, with one mean-value k-point, a cutoff of 500 eV and the PAW files C_GW_new, H_GW, Hf_sv_GW, O_GW_new and Zr_sv_GW. Its charge has a uniform background, and its forces no correction for that. Each run began with a rough one in PBEsol, from neutral atoms, whose mismatch in charge can set off a BRMIX warning there. The form and spin that it starts from were the lowest at this charge in HSE06, in a search of many sites, shapes and spins in our DFT code, on an earlier build, in which this charge is stable for some Fermi levels. That leaves out states whose carrier spreads into the host's bands. Such a search misses a lower form in about 4% of cases. r²SCAN relaxed that start, and moved each light atom (H#1 and C#2) by ±0.02 Å along three axes. The other force constants began as the perfect supercell's in r²SCAN, with guessed springs for new bonds. Those that a local mode needs were then calculated, by further moves along it, until at least 95% of it lay along calculated moves. That analysis is by our own code. To compare methods, the screened hybrid HSE06 and the GGAs PBEsol and RPBE were each set to relax the defect in that cell, and to move it there along the highest of those modes, up to three (only the highest of a degenerate set), allowing for a small change in their shape. All keep that one lattice. Each method's own would change its values. A stretch's anharmonic levels solve Schrödinger's equation on r²SCAN's curve along that mode alone. That leaves out its coupling to bends, rotation and the neighbours' own motion, which matters most for H between two atoms or in a strong hydrogen bond. There is no dispersion term, spin–orbit coupling, temperature or zero-point expansion of the lattice.", "lab_check": "For modes of H, r²SCAN passed a check against 43 measured lines, mostly stretches, in Si, Ge, III–V and II–VI compounds and oxides. Taking the anharmonic fundamental where one is given, it was 3.3% off on average and 12% at worst, and its changes between defects in one host were 15% off, with the right sign in all 61 that were over 3%. Ten of those stretches have only a harmonic value, which was 5% too high on average. With the same anharmonic shifts, HSE06 was about 4% off (mostly too high), PBEsol 6% (mostly too low) and RPBE 3%. For modes of heavier atoms, r²SCAN passed a check against 45 measured lines in semiconductors, with none in an oxide. It found no mode for one. Its harmonic values of the rest were 2.0% off on average and 9% at worst, and its changes between defects in one host were 8% off, with the right sign in 269 of the 270 that were over 3%. HSE06 was about 2% off, and PBEsol and RPBE 3 to 4% too low. Over both H and heavier atoms, 45 isotope shifts were 4.6% off. Most of the measured lines were read in abstracts, reviews and tables, and no mode in a gap of the host's bands was among them.", "known_error": "In 95 defects in oxides, nitrides and other crystals with wide gaps, a cell of about twice this size changed local modes by 0.5% on average and 2.6% at most, but for one that relaxed otherwise. A 2×2×2 k-mesh changed those of about 120 defects by 0.2% on average and 3% at most. Harder PAW files at 950 eV changed 115 defects' modes by 0.5% on average and 7% at most. Moving every atom changed three defects' by at most 0.2%. A mode near a band's edge can count as local in one cell and not in another, and one can be missed if it's weakly localised, above all in a gap, or if it lies mostly on a displaced neighbour. Under 1,000 cm⁻¹ HSE06's values, which come from its forces, are now and then rough. ", "definitions": "A local mode here lies outside the perfect crystal's phonon bands (over 1% above their top, or in a gap and 2.5% clear of them), and has at least 30% of its kinetic energy on the light atoms and their neighbours. The defect's other atoms may have modes of their own, which are given apart, and only where they were calculated and lie over 2% above the bands. The point group is that of the atoms within about 3 Å of the defect, to 0.05 Å. Modes that it makes degenerate are given as one, at their mean, since the cell's shape and its k-points can split them, and can lower the point group too. Wavenumbers are harmonic unless they're called anharmonic, and are for each element's commonest isotope. Whether a mode shows in infrared absorption or Raman scattering isn't calculated. A light atom's force constants and own wavenumbers are with every other atom held, along its three principal axes, and aren't lines of a spectrum. Its quartiles are those of the wavenumbers among which its kinetic energy along that axis is shared once all atoms move. Inside the host's bands these are rough, since they rest mostly on the perfect crystal's force constants, and are no sharp lines. A small v is a vacancy.", "notes": ["In the search r²SCAN preferred a somewhat different structure, so in r²SCAN this one may be metastable."], "structure_in_r²SCAN": {"shape": "One H lies between the sites, with 1 C at 1.09 Å and 5 O at 2.09 to 2.48 Å. One C lies 0.80 Å from a 3-fold site of O, with 1 H at 1.09 Å, 1 O at 1.55 Å, 1 Zr at 2.12 Å and 1 Hf at 2.22 Å. Those two atoms are 1.09 Å apart.", "point_group": "C1", "atoms_Å": {"H#1": "0.000 0.000 0.000", "C#2": "-0.021 0.737 -0.804", "O#3": "-1.495 1.209 -0.814", "Zr#4": "-0.011 2.677 0.046", "Hf#5": "0.198 -0.334 -2.732", "Hf#6": "0.262 -0.267 2.477"}, "largest_force_left_eV/Å": 0.003}, "electrons_in_r²SCAN": {"net_spin_μB": 0, "least_gap_within_one_spin_at_the_k_point_eV": 3.12, "energies_of_other_net_spins_above_it_unrelaxed_eV": {"2 μB": 2.94}}, "top_of_the_host's_phonon_bands_in_r²SCAN": "784 cm⁻¹, from the force constants of a perfect cell of 144 sites. Those lack the long-range field of the longest longitudinal optical waves, which may lie higher, or in a gap. Without that field a gap among the optical bands can also close, and a mode in it then isn't listed.", "local_modes": [{"r²SCAN_wavenumber_cm⁻¹": 3052, "degeneracy": 1, "lies": "289% above the host's phonon bands", "motion": "It mainly stretches C#2–H#1.", "shares_of_its_kinetic_energy": {"H#1": 0.93, "C#2": 0.07}, "moves_for_a_longest_of_1": {"H#1": "-0.01 -0.69 0.73", "C#2": "0.00 0.05 -0.06"}, "changes_of_bonds_with_those_moves": {"H#1–C#2": 1.08, "H#1–Hf#6": -0.79}, "isotopes_in_r²SCAN": [{"change": "D in place of H at H#1", "wavenumber_cm⁻¹": 2235, "shift_cm⁻¹": -817.1, "ratio_of_H's_to_D's": 1.366}, {"change": "¹³C in place of ¹²C at C#2", "wavenumber_cm⁻¹": 3044, "shift_cm⁻¹": -8.2}], "anharmonic_in_r²SCAN": {"fundamental_cm⁻¹": 2930, "change_from_the_harmonic_%": -4.0, "first_overtone_cm⁻¹": 5739, "fundamental_with_D_cm⁻¹": 2169, "ratio_of_H's_to_D's": 1.351, "change_in_C#2–H#1_in_Å_and_energy_in_eV": ["-0.277 2.225", "-0.139 0.406", "0.000 0.000", "0.139 0.236", "0.277 0.743", "0.416 1.341"]}, "by_method_cm⁻¹": {"r²SCAN": 3052, "HSE06": 3080, "PBEsol": 2922, "RPBE": 3003}, "methods'_range_as_%_of_their_mean": 5.2}, {"r²SCAN_wavenumber_cm⁻¹": 1249, "degeneracy": 1, "lies": "59% above the host's phonon bands", "motion": "H#1 moves across its bond to C#2: a bend, or wag.", "shares_of_its_kinetic_energy": {"H#1": 0.9, "C#2": 0.05, "O#3": 0.04}, "moves_for_a_longest_of_1": {"H#1": "-0.99 0.15 0.06", "C#2": "0.04 0.04 -0.04", "O#3": "0.02 -0.04 0.03"}, "isotopes_in_r²SCAN": [{"change": "D in place of H at H#1", "wavenumber_cm⁻¹": 930, "shift_cm⁻¹": -319.4, "ratio_of_H's_to_D's": 1.343}, {"change": "¹³C in place of ¹²C at C#2", "wavenumber_cm⁻¹": 1247, "shift_cm⁻¹": -2.5}, {"change": "¹⁸O in place of ¹⁶O at O#3", "wavenumber_cm⁻¹": 1246, "shift_cm⁻¹": -3.0}], "by_method_cm⁻¹": {"r²SCAN": 1249, "HSE06": 1262, "PBEsol": 1187, "RPBE": 1206}, "methods'_range_as_%_of_their_mean": 6.1}, {"r²SCAN_wavenumber_cm⁻¹": 872, "degeneracy": 1, "lies": "11% above the host's phonon bands", "motion": "H#1 moves across its bond to C#2: a bend, or wag.", "shares_of_its_kinetic_energy": {"H#1": 0.51, "C#2": 0.43}, "moves_for_a_longest_of_1": {"H#1": "-0.12 -0.68 -0.72", "C#2": "-0.04 0.23 0.13"}, "changes_of_bonds_with_those_moves": {"H#1–Hf#6": 0.66, "C#2–O#3": -0.15, "C#2–Zr#4": -0.28, "C#2–Hf#5": 0.23}, "isotopes_in_r²SCAN": [{"change": "D in place of H at H#1", "no_value": "It then mixes with other modes, or no longer counts as local."}, {"change": "¹³C in place of ¹²C at C#2", "wavenumber_cm⁻¹": 860, "shift_cm⁻¹": -12.3}], "by_method_cm⁻¹": {"r²SCAN": 872, "HSE06": 895, "PBEsol": 836, "RPBE": 857}, "methods'_range_as_%_of_their_mean": 6.8}, {"r²SCAN_wavenumber_cm⁻¹": 798, "degeneracy": 1, "lies": "2% above the host's phonon bands, but so near them that the longest longitudinal optical waves, which the cell lacks, may reach it", "motion": "H#1 moves across its bond to C#2: a bend, or wag.", "shares_of_its_kinetic_energy": {"H#1": 0.46, "C#2": 0.38, "Zr#4": 0.02}, "moves_for_a_longest_of_1": {"H#1": "-0.15 -0.73 -0.66", "C#2": "0.03 -0.21 -0.16"}, "changes_of_bonds_with_those_moves": {"H#1–Hf#6": 0.6, "C#2–O#3": 0.13, "C#2–Zr#4": 0.28, "C#2–Hf#5": -0.25}, "isotopes_in_r²SCAN": [{"change": "D in place of H at H#1", "no_value": "It then mixes with other modes, or no longer counts as local."}, {"change": "¹³C in place of ¹²C at C#2", "no_value": "It then mixes with other modes, or no longer counts as local."}]}], "light_atoms_in_r²SCAN": [{"atom": "H#1", "neighbours_Å": {"C#2": 1.091, "Hf#6": 2.505}, "angle_between_them_°": 143, "principal_axes": [{"axis": "0.00 -0.69 0.73", "force_constant_eV/Å²": 32.2, "own_wavenumber_cm⁻¹": 2946, "quartiles_cm⁻¹": [3050, 3050, 3050]}, {"axis": "0.99 -0.12 -0.12", "force_constant_eV/Å²": 5.27, "own_wavenumber_cm⁻¹": 1192, "quartiles_cm⁻¹": [1250, 1250, 1250]}, {"axis": "0.17 0.72 0.68", "force_constant_eV/Å²": 2.54, "own_wavenumber_cm⁻¹": 828, "quartiles_cm⁻¹": [800, 870, 870]}], "harmonic_zero_point_energy_saved_by_D_meV": 88}, {"atom": "C#2", "neighbours_Å": {"H#1": 1.091, "O#3": 1.548, "Zr#4": 2.118, "Hf#5": 2.216}, "principal_axes": [{"axis": "-0.03 -0.82 0.57", "force_constant_eV/Å²": 39.6, "own_wavenumber_cm⁻¹": 947, "quartiles_cm⁻¹": [390, 470, 570]}, {"axis": "-0.12 0.57 0.81", "force_constant_eV/Å²": 26.6, "own_wavenumber_cm⁻¹": 776, "quartiles_cm⁻¹": [670, 800, 870]}, {"axis": "0.99 0.04 0.12", "force_constant_eV/Å²": 14.0, "own_wavenumber_cm⁻¹": 563, "quartiles_cm⁻¹": [280, 630, 690]}]}], "bonds_by_method_Å": {"H#1–C#2": {"r²SCAN": 1.091, "HSE06": 1.091, "PBEsol": 1.108, "RPBE": 1.096}}, "host_crystal": {"primitive_cell_Å": ["0.0000 5.0511 0.0000", "-0.0077 0.0000 5.0781", "5.2654 0.0000 -0.0080"], "supercell_matrices": {"96 sites": [[0, 0, 2], [1, 2, 0], [-2, 0, 1]]}}, "run_times": ["r²SCAN relaxation, force constants and local modes, in VASP, in the small cell (97 atoms): 4,613 s on 16 vCPUs (AMD EPYC).", "HSE06 relaxation and displacements, in VASP, in the small cell (97 atoms): 9,260 s on 32 vCPUs (AMD EPYC).", "PBEsol relaxation and displacements, in VASP, in the small cell (97 atoms): 1,269 s on 16 vCPUs (AMD EPYC).", "RPBE relaxation and displacements, in VASP, in the small cell (97 atoms): 889 s on 16 vCPUs (AMD EPYC).", "r²SCAN single point at another spin, in VASP, in the small cell (97 atoms): 305 s on 16 vCPUs (AMD EPYC)."]}